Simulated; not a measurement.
{"material": "P4₂/nmc Zn₃P₂(100) on I-42d CuGaSe₂(110)", "family": "junctions of semiconductors and insulators", "design": {"substrate": "CuGaSe2", "film": "Zn3P2", "fit": 1}, "method": "One abrupt interface between two stoichiometric slabs in vacuum, at 0 K, with the film strained to the substrate. Indices are on the axes of each space group's standard setting. Each crystal was relaxed beforehand in r²SCAN+rVV10 in VASP. The learned potential PET-MAD ranked its faces and endings, and with D3 chose the arrangement, and but for magnetic metals and some other magnets set the film's thinning and inner displacements and each slab's far face, which DFT holds as they are. r²SCAN+rVV10 in our DFT code (PAW, 480 eV, dipole correction) relaxed up to 6 Å on each side of the interface, and the same atoms of each slab alone, for up to three pairs of endings. The values are those of the pair with the highest work of separation less the cost of its two cuts, which is the potential's less what the bare slabs gain in DFT. Band edges are those of the unstrained bulk crystals in HSE06, plus any spin–orbit shift from r²SCAN in VASP, lined up by the atoms' potentials in each slab's middle, and followed to the interface along any field there.", "check_against_measurements": {"summary": "The valence offsets were compared with published measurements on 103 pairs, whatever face was measured, and the conduction offsets on 40, many of them derived from measured gaps. They were 0.91 and 0.93 eV off (root mean square). Half of the valence offsets were within 0.38 eV, but 19 missed by over 1 eV, and the worst by 3.9 eV. Sorted afterwards, those with a face that is said to be made neutral by a partly filled plane, or with a warning of a field, did no better than predicting no change, and those with a gap of over 6 eV were about 1.2 eV off. The work and the dipole are unchecked. About a fifth of the library was added after this comparison: most of its magnets, ordered alloys and semimetals, every crystal of over 24 atoms, and those with Pr, Nd or a noble gas.", "properties": {"valence offset": {"bar": "missed, with a mean error in a change of 0.92 eV, against a bar of 0.35 and 1.76 for predicting no change", "least_change_taken_as_resolved": "0.95 eV"}, "conduction offset": {"bar": "missed, with a mean error in a change of 0.70 eV, against a bar of 0.35 and 1.42 for predicting no change", "least_change_taken_as_resolved": "0.95 eV"}}}, "known_limit": "Our DFT code often warns that a k-mesh, which is shifted off Γ, lacks the crystal's symmetry. For 107 bulk crystals with that warning, the HSE06 gaps were within 0.1 eV of VASP's. Its effect on the slabs is untested.", "warnings": ["Only those faces of Zn₃P₂ that have small cells were tried, so it may have one of lower energy.", "Nothing tests how far the two crystals would react in time, or whether this interface could be grown. Other faces, endings or oxygen contents can give very different values."], "substrate": {"formula": "CuGaSe2", "space_group": "I-42d", "lattice_lengths_A": [5.594, 5.594, 11.04], "face": "(110)", "cells_in_the_ending": 1, "outer_planes_before_relaxing": "CuGaSe₂, CuGaSe₂ at 2.0 Å", "on_the_relaxed_bare_face": "each element's outermost atom lies at a depth of 0.0 Å for Se, 0.9 Å for Ga and 0.9 Å for Cu", "hse06_gap_eV": 1.36, "r2scan_rvv10_gap_without_spin_orbit_coupling_eV": 0.59, "spin_orbit_coupling_included": true, "bare_ionisation_energy_eV": 5.6, "bare_electron_affinity_eV": 4.23}, "film": {"formula": "Zn3P2", "space_group": "P4_2/nmc", "lattice_lengths_A": [7.996, 7.996, 11.306], "face": "(100)", "cells_in_the_ending": 1, "outer_planes_before_relaxing": "Zn₆P₄, Zn₄P₄ at 1.9 Å, Zn₂ at 2.3 Å", "on_the_relaxed_bare_face": "each element's outermost atom lies at a depth of 0.0 Å for P and 0.5 Å for Zn", "note": "The lattice lengths are the unstrained crystal's, and the bare levels the strained film's.", "hse06_gap_eV": 1.17, "r2scan_rvv10_gap_without_spin_orbit_coupling_eV": 0.67, "spin_orbit_coupling_included": true, "bare_ionisation_energy_eV": 5.14, "bare_electron_affinity_eV": 3.97}, "fit": "1 cell of Zn₃P₂(100) on 2 of CuGaSe₂(110), with [010] along [1-10], in 87.3 Å² and 216 atoms; the film is strained by −1.1% and −2.4% in the plane and +1.3% along its normal", "values": {"valence_offset_eV": 0.33, "conduction_offset_eV": 0.14, "work_of_separation_J_per_m2": 1.36, "shortest_distance_across_A": 2.25, "interface_dipole_eV": -0.12, "alignment": "between types I and II, as the two conduction edges are nearly level"}, "standard_errors": {}, "definitions": {"valence_offset_eV": "The film's valence edge less the substrate's.", "conduction_offset_eV": "The film's conduction edge less the substrate's.", "work_of_separation_J_per_m2": "The energy to part the interface into two relaxed slabs, with the film still strained.", "shortest_distance_across_A": "The shortest distance between an atom of the substrate and one of the film.", "interface_dipole_eV": "How far joining raises the film's levels against the substrate's, from where a common vacuum level puts them."}, "search": ["the learned potential PET-MAD, with D3's dispersion, relaxed 96 placings of 3 pairs of endings, and has a work of separation of 1.43 J/m² for this one", "CuGaSe₂ ends, before relaxing and in one cell of its face, in CuGaSe₂, CuGaSe₂ at 2.0 Å", "Zn₃P₂ ends, before relaxing and in one cell of its face, in Zn₆P₄, Zn₄P₄ at 1.9 Å, Zn₂ at 2.3 Å"], "other_endings": ["in the same DFT with Zn₃P₂ ending in Zn₄P₄, Zn₂ at 0.5 Å, Zn₆P₄ at 2.3 Å, which ranks 0.12 J/m² behind: valence offset +0.17 eV, conduction offset −0.02 eV, dipole −0.20 eV and work of separation 1.25 J/m², with a bare ionisation energy of 5.22 eV for Zn₃P₂ and P–Cu nearest across (its joined cell's furthest atom, of Zn, moved 0.47 Å)", "in the same DFT with Zn₃P₂ ending in Zn₃P₂, Zn₆P₄ at 2.0 Å (the cut goes through a plane of Zn₆P₄, and leaves it partly filled, with Zn₃P₂), which ranks 0.62 J/m² behind: valence offset +0.24 eV, conduction offset +0.05 eV, dipole +0.00 eV and work of separation 0.70 J/m², with a bare ionisation energy of 5.35 eV for Zn₃P₂ and P–Cu nearest across (its joined cell's furthest atom, of Zn, moved 0.70 Å; less sure, for next to no gap in the joined cell)"], "bonding": "shortest distance across 2.25 Å (P–Cu, the film's atom first); contacts within 1.17 times their covalent radii and 0.7 Å of both atoms' shortest: P–Cu 2.3 per nm² at 2.25–2.30 Å, P–Ga 2.3 per nm² at 2.31–2.34 Å, Zn–Se 5.7 per nm² at 2.40–2.69 Å, Zn–Cu 2.3 per nm² at 2.61–2.85 Å", "structure": {"cell_A": [[4.608, 6.431, 0.0], [-8.974, 6.431, 0.0], [0.0, 0.0, 60.48]], "symbols": "Se Cu Ga Se Se Cu Ga Se Se Cu Ga Se Se Cu Ga Se Se Cu Ga Se Se Cu Ga Se Se Cu Ga Se Se Cu Ga Se Se Cu Ga Se Se Cu Ga Se Se Cu Ga Se Se Cu Ga Se Se Cu Ga Se Se Cu Ga Se Se Cu Ga Se Se Cu Ga Se Se Cu Ga Se Se Cu Ga Se Se Cu Ga Se Se Cu Ga Se Se Cu Ga Se Se Cu Ga Se Se Cu Ga Se Se Cu Ga Se Zn Zn P P Zn Zn P P Zn Zn Zn Zn Zn Zn Zn Zn P P P P Zn Zn P P Zn Zn P P Zn Zn Zn Zn Zn Zn Zn Zn P P P P Zn Zn P P Zn Zn P P Zn Zn Zn Zn Zn Zn Zn Zn P P P P Zn Zn P P Zn Zn P P Zn Zn Zn Zn Zn Zn Zn Zn P P P P Zn Zn P P Zn Zn P P Zn Zn Zn Zn Zn Zn Zn Zn P P P P Zn Zn P P Zn Zn P P Zn Zn Zn Zn Zn Zn Zn Zn P P P P", "substrate_atoms": 96, "positions_from_the_learned_potential_A": [[-1.15, 5.7, 7.35], [-3.68, 9.84, 7.96], [-5.9, 6.82, 7.93], [-5.58, 8.9, 7.01], [0.1, 2.42, 9.37], [-6.47, 9.46, 9.15], [-2.25, 6.43, 9.35], [2.31, 5.52, 9.36], [-5.54, 8.83, 11.3], [-5.59, 6.42, 11.31], [-3.25, 9.66, 11.32], [-1.07, 5.65, 11.34], [2.34, 5.64, 13.28], [-2.18, 6.43, 13.3], [2.3, 3.22, 13.3], [0.02, 2.4, 13.32], [-1.07, 5.61, 15.26], [-3.27, 9.65, 15.28], [-5.58, 6.43, 15.28], [-5.54, 8.85, 15.29], [0.04, 2.42, 17.24], [2.3, 3.22, 17.26], [-2.18, 6.43, 17.26], [2.33, 5.61, 17.27], [-5.56, 8.83, 19.22], [-5.58, 6.43, 19.23], [-3.27, 9.65, 19.23], [-1.05, 5.64, 19.25], [2.34, 5.64, 21.2], [-2.18, 6.43, 21.21], [2.3, 3.22, 21.21], [0.02, 2.4, 21.23], [-1.07, 5.61, 23.17], [-3.27, 9.65, 23.19], [-5.58, 6.43, 23.19], [-5.54, 8.85, 23.2], [0.03, 2.43, 25.16], [-6.67, 9.64, 25.17], [-2.18, 6.42, 25.16], [2.33, 5.61, 25.17], [-5.6, 8.85, 27.17], [-5.59, 6.48, 27.06], [-3.34, 9.66, 27.07], [-1.05, 5.65, 27.16], [2.36, 5.66, 29.03], [-4.32, 12.76, 29.18], [-6.61, 9.72, 29.24], [0.07, 2.33, 29.09], [-7.94, 5.7, 7.35], [-1.49, 3.41, 7.96], [0.89, 6.82, 7.93], [-3.4, 2.47, 7.01], [-2.09, 8.85, 9.37], [0.32, 9.46, 9.15], [4.54, 6.43, 9.35], [-4.49, 5.52, 9.36], [1.25, 8.83, 11.3], [1.21, 6.42, 11.31], [-1.07, 3.23, 11.32], [-7.86, 5.65, 11.34], [-4.45, 5.64, 13.28], [-0.0, 0.0, 13.3], [0.12, 9.65, 13.3], [-2.16, 8.83, 13.32], [-3.25, 12.05, 15.26], [-1.09, 3.22, 15.28], [1.21, 6.43, 15.28], [-3.36, 2.42, 15.29], [-2.14, 8.85, 17.24], [-4.49, 3.22, 17.26], [-0.0, 0.0, 17.26], [-4.47, 5.61, 17.27], [1.23, 8.83, 19.22], [1.21, 6.43, 19.23], [-1.09, 3.22, 19.23], [-7.84, 5.64, 19.25], [-4.45, 5.64, 21.2], [-0.0, 0.0, 21.21], [-4.49, 3.22, 21.21], [-2.16, 8.83, 21.23], [-3.25, 12.05, 23.17], [-1.09, 3.22, 23.19], [1.21, 6.43, 23.19], [-3.36, 2.42, 23.2], [-2.15, 8.85, 25.15], [0.11, 9.64, 25.16], [-0.0, 0.01, 25.16], [-4.46, 5.6, 25.17], [1.23, 8.83, 27.12], [1.21, 6.43, 27.1], [-1.1, 3.22, 27.15], [-7.82, 5.64, 27.15], [-4.45, 5.65, 29.09], [-2.12, 6.43, 29.21], [-4.42, 3.23, 29.12], [-2.14, 8.85, 29.07], [-0.67, 0.51, 53.03], [2.3, 3.24, 53.12], [-4.62, 5.57, 53.46], [-2.11, 9.05, 53.47], [-4.46, 3.24, 53.3], [-0.09, 4.95, 53.08], [0.09, 2.61, 53.39], [2.18, 5.54, 53.37], [-6.7, 4.82, 52.79], [-3.91, 7.7, 53.04], [-1.15, 3.1, 51.28], [1.32, 6.56, 51.28], [-5.5, 11.11, 51.21], [-7.65, 8.1, 51.21], [-1.47, 8.16, 51.4], [-3.57, 5.26, 51.4], [-1.26, 5.79, 51.3], [-5.41, 8.77, 51.37], [-8.11, 5.83, 51.3], [-3.35, 2.43, 51.42], [-4.2, 7.9, 49.54], [-6.8, 4.89, 49.51], [0.01, 2.52, 49.29], [2.24, 5.65, 49.29], [-0.23, 5.05, 49.34], [-4.27, 3.09, 49.37], [-4.56, 5.61, 49.25], [-2.14, 8.97, 49.25], [2.18, 3.33, 48.98], [-0.22, 0.18, 49.03], [-3.35, 5.14, 47.27], [-1.31, 7.96, 47.27], [-3.44, 9.85, 47.28], [-5.79, 6.61, 47.28], [1.42, 6.57, 47.27], [-1.14, 2.95, 47.27], [-3.43, 2.47, 47.27], [-7.91, 5.71, 47.27], [-5.53, 8.89, 47.27], [-1.07, 5.64, 47.27], [-0.21, 0.16, 45.53], [2.18, 3.33, 45.52], [-4.55, 5.67, 45.27], [-2.2, 8.9, 45.27], [-4.38, 3.15, 45.27], [-0.18, 5.01, 45.23], [-0.01, 2.49, 45.23], [2.25, 5.68, 45.22], [-2.13, 11.26, 44.97], [-4.35, 8.0, 44.97], [-1.21, 3.02, 43.22], [1.37, 6.63, 43.22], [-5.49, 11.16, 43.22], [-7.74, 7.98, 43.22], [-1.36, 8.02, 43.22], [-3.42, 5.21, 43.22], [-1.13, 5.69, 43.22], [-5.63, 8.87, 43.22], [-3.4, 12.13, 43.22], [-3.49, 2.52, 43.22], [-4.35, 7.99, 41.48], [-2.13, 11.26, 41.47], [-0.01, 2.49, 41.22], [2.25, 5.69, 41.21], [-0.18, 5.01, 41.22], [-4.38, 3.14, 41.18], [-4.54, 5.67, 41.18], [-2.2, 8.9, 41.18], [2.18, 3.33, 40.93], [-0.2, 0.16, 40.92], [-3.35, 5.14, 39.17], [-1.31, 7.96, 39.17], [-3.44, 9.85, 39.18], [-5.79, 6.61, 39.18], [1.42, 6.57, 39.17], [-1.14, 2.95, 39.17], [-3.43, 2.47, 39.17], [-7.91, 5.71, 39.17], [-5.53, 8.89, 39.17], [-1.07, 5.64, 39.17], [-0.21, 0.16, 37.43], [2.18, 3.33, 37.42], [-4.55, 5.67, 37.17], [-2.2, 8.9, 37.17], [-4.38, 3.15, 37.17], [-0.18, 5.01, 37.13], [-0.01, 2.49, 37.13], [2.25, 5.68, 37.12], [-2.13, 11.26, 36.87], [-4.35, 8.0, 36.87], [-1.22, 3.04, 35.16], [1.35, 6.64, 35.15], [-5.45, 11.2, 35.1], [-7.75, 7.96, 35.11], [-1.36, 8.04, 35.13], [-3.42, 5.22, 35.15], [-1.15, 5.7, 35.14], [-5.65, 8.9, 35.15], [-3.35, 12.11, 35.12], [-3.49, 2.52, 35.12], [-4.35, 8.03, 33.44], [-6.85, 4.95, 33.15], [-0.05, 2.48, 33.16], [2.22, 5.66, 33.16], [-0.22, 5.01, 33.14], [-4.37, 3.27, 33.11], [-4.57, 5.72, 33.15], [-2.23, 8.96, 33.12], [2.16, 3.3, 32.85], [4.31, 6.62, 32.71], [-3.18, 5.36, 31.36], [-1.11, 7.67, 31.59], [-3.48, 9.83, 30.97], [-5.9, 6.58, 30.87], [1.43, 6.47, 31.07], [-1.16, 3.02, 31.12], [1.14, 8.85, 31.08], [-3.35, 12.1, 31.09], [-5.56, 8.84, 31.11], [-0.9, 5.47, 30.91]], "relaxed_positions_A": [[-1.15, 5.7, 7.35], [-3.68, 9.84, 7.96], [-5.9, 6.82, 7.93], [-5.58, 8.9, 7.01], [0.1, 2.42, 9.37], [-6.47, 9.46, 9.15], [-2.25, 6.43, 9.35], [2.31, 5.52, 9.36], [-5.54, 8.83, 11.3], [-5.59, 6.42, 11.31], [-3.25, 9.66, 11.32], [-1.07, 5.65, 11.34], [2.34, 5.64, 13.28], [-2.18, 6.43, 13.3], [2.3, 3.22, 13.3], [0.02, 2.4, 13.32], [-1.07, 5.61, 15.26], [-3.27, 9.65, 15.28], [-5.58, 6.43, 15.28], [-5.54, 8.85, 15.29], [0.04, 2.42, 17.24], [2.3, 3.22, 17.26], [-2.18, 6.43, 17.26], [2.33, 5.61, 17.27], [-5.56, 8.83, 19.22], [-5.58, 6.43, 19.23], [-3.27, 9.65, 19.23], [-1.05, 5.64, 19.25], [2.34, 5.64, 21.2], [-2.18, 6.43, 21.21], [2.3, 3.22, 21.21], [0.02, 2.4, 21.23], [-1.07, 5.61, 23.17], [-3.27, 9.65, 23.19], [-5.58, 6.43, 23.19], [-5.54, 8.85, 23.2], [0.03, 2.43, 25.15], [-6.68, 9.65, 25.17], [-2.18, 6.42, 25.17], [2.33, 5.61, 25.17], [-5.6, 8.85, 27.15], [-5.58, 6.48, 27.07], [-3.34, 9.66, 27.06], [-1.07, 5.65, 27.17], [2.38, 5.67, 29.02], [-4.31, 12.77, 29.17], [-6.61, 9.73, 29.23], [0.07, 2.33, 29.08], [-7.94, 5.7, 7.35], [-1.49, 3.41, 7.96], [0.89, 6.82, 7.93], [-3.4, 2.47, 7.01], [-2.09, 8.85, 9.37], [0.32, 9.46, 9.15], [4.54, 6.43, 9.35], [-4.49, 5.52, 9.36], [1.25, 8.83, 11.3], [1.21, 6.42, 11.31], [-1.07, 3.23, 11.32], [-7.86, 5.65, 11.34], [-4.45, 5.64, 13.28], [0.0, 0.0, 13.3], [0.12, 9.65, 13.3], [-2.16, 8.83, 13.32], [-3.25, 12.05, 15.26], [-1.09, 3.22, 15.28], [1.21, 6.43, 15.28], [-3.36, 2.42, 15.29], [-2.14, 8.85, 17.24], [-4.49, 3.22, 17.26], [0.0, 0.0, 17.26], [-4.47, 5.61, 17.27], [1.23, 8.83, 19.22], [1.21, 6.43, 19.23], [-1.09, 3.22, 19.23], [-7.84, 5.64, 19.25], [-4.45, 5.64, 21.2], [0.0, 0.0, 21.21], [-4.49, 3.22, 21.21], [-2.16, 8.83, 21.23], [-3.25, 12.05, 23.17], [-1.09, 3.22, 23.19], [1.21, 6.43, 23.19], [-3.36, 2.42, 23.2], [-2.14, 8.84, 25.13], [0.12, 9.65, 25.17], [-0.0, 0.01, 25.17], [-4.46, 5.6, 25.17], [1.23, 8.82, 27.12], [1.18, 6.43, 27.11], [-1.11, 3.22, 27.15], [-7.81, 5.63, 27.14], [-4.46, 5.66, 29.08], [-2.14, 6.44, 29.25], [-4.43, 3.24, 29.13], [-2.15, 8.86, 29.07], [-0.68, 0.51, 53.07], [2.29, 3.25, 53.16], [-4.63, 5.58, 53.5], [-2.12, 9.05, 53.5], [-4.46, 3.24, 53.33], [-0.1, 4.95, 53.12], [0.08, 2.61, 53.42], [2.18, 5.54, 53.41], [-6.7, 4.82, 52.83], [-3.92, 7.71, 53.08], [-1.15, 3.11, 51.32], [1.31, 6.56, 51.31], [-5.51, 11.11, 51.24], [-7.66, 8.1, 51.25], [-1.48, 8.16, 51.44], [-3.58, 5.26, 51.43], [-1.26, 5.79, 51.34], [-5.41, 8.77, 51.41], [-8.11, 5.83, 51.34], [-3.35, 2.43, 51.46], [-4.21, 7.91, 49.57], [-6.81, 4.9, 49.54], [0.0, 2.53, 49.33], [2.23, 5.65, 49.32], [-0.24, 5.05, 49.37], [-4.27, 3.09, 49.41], [-4.57, 5.61, 49.29], [-2.15, 8.97, 49.29], [2.18, 3.33, 49.01], [-0.23, 0.18, 49.06], [-3.36, 5.14, 47.3], [-1.32, 7.96, 47.31], [-3.45, 9.85, 47.31], [-5.8, 6.61, 47.31], [1.41, 6.57, 47.3], [-1.15, 2.95, 47.31], [-3.44, 2.47, 47.31], [-7.91, 5.71, 47.31], [-5.53, 8.89, 47.31], [-1.08, 5.64, 47.31], [-0.21, 0.16, 45.56], [2.18, 3.33, 45.55], [-4.55, 5.67, 45.3], [-2.21, 8.91, 45.3], [-4.39, 3.15, 45.3], [-0.18, 5.02, 45.26], [-0.02, 2.49, 45.26], [2.25, 5.69, 45.26], [-2.14, 11.26, 45.01], [-4.36, 8.0, 45.01], [-1.21, 3.02, 43.26], [1.36, 6.63, 43.25], [-5.49, 11.16, 43.25], [-7.75, 7.98, 43.26], [-1.37, 8.02, 43.26], [-3.42, 5.21, 43.26], [-1.14, 5.69, 43.26], [-5.64, 8.87, 43.26], [-3.41, 12.13, 43.26], [-3.49, 2.52, 43.26], [-4.36, 8.0, 41.51], [-2.13, 11.26, 41.51], [-0.02, 2.49, 41.25], [2.24, 5.69, 41.25], [-0.18, 5.02, 41.25], [-4.38, 3.15, 41.21], [-4.55, 5.67, 41.21], [-2.21, 8.9, 41.21], [2.18, 3.33, 40.96], [-0.21, 0.16, 40.96], [-3.36, 5.14, 39.2], [-1.32, 7.96, 39.21], [-3.45, 9.85, 39.21], [-5.8, 6.61, 39.21], [1.41, 6.57, 39.2], [-1.15, 2.95, 39.21], [-3.44, 2.47, 39.21], [-7.91, 5.71, 39.21], [-5.53, 8.89, 39.21], [-1.08, 5.64, 39.21], [-0.21, 0.16, 37.46], [2.18, 3.33, 37.45], [-4.55, 5.67, 37.2], [-2.21, 8.91, 37.2], [-4.39, 3.15, 37.2], [-0.18, 5.02, 37.16], [-0.02, 2.49, 37.16], [2.25, 5.69, 37.16], [-2.14, 11.26, 36.91], [-4.36, 8.0, 36.91], [-1.21, 3.02, 35.18], [1.35, 6.62, 35.16], [-5.43, 11.21, 35.13], [-7.74, 7.94, 35.14], [-1.37, 8.04, 35.17], [-3.43, 5.21, 35.18], [-1.15, 5.7, 35.16], [-5.66, 8.92, 35.17], [-3.32, 12.1, 35.12], [-3.49, 2.52, 35.14], [-4.33, 8.02, 33.51], [-6.82, 4.94, 33.16], [-0.06, 2.49, 33.16], [2.22, 5.66, 33.16], [-0.22, 5.0, 33.17], [-4.37, 3.26, 33.13], [-4.56, 5.72, 33.16], [-2.22, 8.94, 33.13], [2.16, 3.3, 32.86], [4.31, 6.62, 32.7], [-3.14, 5.37, 31.41], [-1.12, 7.62, 31.63], [-3.5, 9.82, 30.99], [-5.92, 6.59, 30.86], [1.42, 6.47, 31.07], [-1.16, 3.03, 31.12], [1.14, 8.86, 31.1], [-3.36, 12.09, 31.09], [-5.58, 8.84, 31.09], [-0.87, 5.45, 30.89]], "largest_force_eV_per_A": 0.038}, "run_times": ["structure search with the learned potential PET-MAD and D3 (216 atoms): 1,072 s on 16 vCPUs (AMD EPYC).", "r²SCAN+rVV10 potentials and edges of a bulk crystal in our DFT code, 2 runs (8 to 40 atoms): 7 to 21 s each on 16 vCPUs (AMD EPYC).", "HSE06 band edges of a bulk crystal in our DFT code (8 atoms): 14 s on 16 vCPUs (AMD EPYC).", "HSE06 band edges of a bulk crystal in our DFT code (40 atoms): 12 s on 60 vCPUs (AMD EPYC).", "r²SCAN+rVV10 relaxation of a slab in our DFT code, 7 runs (96 to 216 atoms): 113 to 684 s each on 16 vCPUs (AMD EPYC, Intel Xeon).", "r²SCAN+rVV10 single point of a slab in our DFT code, 7 runs (96 to 216 atoms): 83 to 945 s each on 16 vCPUs (AMD EPYC)."]}